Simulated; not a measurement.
{"series": "Wet etching by water, helped by ethylenediamine, with 3 further water molecules: Si(OH)₃ bound to N", "what_changes": "the group that leaves", "about": "These values are gathered from the members' own records, and the series may have further members that aren't given here. A pair of members is compared in the methods that have both. The methods disagree on it if two put it in opposite orders, each by more than any stated margin, and it's otherwise too close to tell if one is within that margin. Signs are counted likewise. A percentage is null where the mean size is within the margin. Agreement between methods doesn't show that they're right.", "quantities": [{"quantity": "the free-energy barrier at 25 °C, in kJ/mol, as the largest rise from the separate reactants, their complex or an intermediate", "methods_and_checks": ["Each cluster is a free molecule, whose name gives the bond that breaks after a dash, or as atoms 1 and 2 of its SMILES, and one step's rate isn't a film's etch rate. The functionals' values are def2-TZVPD single points by PySCF 2.15.1, in SMD water unless another continuum is named, on B3LYP-D4's structures, which a learned potential proposed, and with B3LYP-D4's vibrations. Any CCSD(T) is Psi4 1.11's DLPNO, with MP2's correction to the basis limit and ωB97M-V's solvation. The separate reactants are the cluster alone, and the etchant with its waters, each at 1 mol/L but for water, which is pure. Every method's barrier is along the path whose top is the lowest found by ωB97M-V, though it may start from a minimum beside that path, and every method's highest free energy is on that same path, which needn't be the lowest by the other methods. These calculations missed their check against measurements. ωB97M-V's barriers are 13 kJ/mol (17%) off on average for molecules in water, and order 49 of 53 clearly different pairs rightly, but its differences are about as far off as the measured ones are large. Against films' etch rates it's 27 kJ/mol (30%) off for Si, Ge and their compounds, and 44 (54%) too low for metals' oxides. It orders only 24 of 35 clear pairs of films rightly, and wrongly makes nitride faster than silica in dilute HF, and Ge slower than Si in H₂O₂.", "Water's own path also runs in such a bath, so a barrier above water's doesn't mean that this etchant slows the step."], "members": [{"member": "Si(OH)₃–NH₂", "note": "Associative.", "ωB97M-V": 42.0, "PBE0-D3(BJ)": 41.9, "r²SCAN-D4": 34.8, "LC-ωPBE-D3(BJ)": 41.5, "ωB97M-V in C-PCM": 42.3}, {"member": "Si(OH)₃–NHSiH₃", "note": "Associative.", "ωB97M-V": 68.1, "PBE0-D3(BJ)": 63.1, "r²SCAN-D4": 59.0, "LC-ωPBE-D3(BJ)": 62.8, "ωB97M-V in C-PCM": 67.1}, {"member": "Si(OH)₃–N(SiH₃)₂", "note": "Associative.", "ωB97M-V": 63.5, "PBE0-D3(BJ)": 63.8, "r²SCAN-D4": 59.3, "LC-ωPBE-D3(BJ)": 59.5, "ωB97M-V in C-PCM": 60.4}], "agreement": {"margin": 4.0, "all methods": {"on_each_member's_sign": {"agree": 3, "disagree": 0}, "on_each_pair's_order": {"agree": 2, "disagree": 0, "too_close_to_tell": 1}}, "PBE0-D3(BJ) against ωB97M-V": {"on_each_member's_sign": {"agree": 3, "disagree": 0}, "on_each_pair's_order": {"agree": 2, "disagree": 0, "too_close_to_tell": 1}, "mean_difference": -1.6, "mean_absolute_difference_as_percent_of_the_mean_size": 3.1, "mean_absolute_difference_in_changes_between_members_as_percent_of_their_mean_size": 20.3}, "r²SCAN-D4 against ωB97M-V": {"on_each_member's_sign": {"agree": 3, "disagree": 0}, "on_each_pair's_order": {"agree": 2, "disagree": 0, "too_close_to_tell": 1}, "mean_difference": -6.83, "mean_absolute_difference_as_percent_of_the_mean_size": 11.8, "mean_absolute_difference_in_changes_between_members_as_percent_of_their_mean_size": 18.8}, "LC-ωPBE-D3(BJ) against ωB97M-V": {"on_each_member's_sign": {"agree": 3, "disagree": 0}, "on_each_pair's_order": {"agree": 2, "disagree": 0, "too_close_to_tell": 1}, "mean_difference": -3.27, "mean_absolute_difference_as_percent_of_the_mean_size": 5.6, "mean_absolute_difference_in_changes_between_members_as_percent_of_their_mean_size": 18.4}, "ωB97M-V in C-PCM against ωB97M-V": {"on_each_member's_sign": {"agree": 3, "disagree": 0}, "on_each_pair's_order": {"agree": 3, "disagree": 0}, "mean_difference": -1.27, "mean_absolute_difference_as_percent_of_the_mean_size": 2.5, "mean_absolute_difference_in_changes_between_members_as_percent_of_their_mean_size": 13.0}}}, {"quantity": "the path's highest free energy above the separate reactants at 25 °C, in kJ/mol", "methods_and_checks": ["Each cluster is a free molecule, whose name gives the bond that breaks after a dash, or as atoms 1 and 2 of its SMILES, and one step's rate isn't a film's etch rate. The functionals' values are def2-TZVPD single points by PySCF 2.15.1, in SMD water unless another continuum is named, on B3LYP-D4's structures, which a learned potential proposed, and with B3LYP-D4's vibrations. Any CCSD(T) is Psi4 1.11's DLPNO, with MP2's correction to the basis limit and ωB97M-V's solvation. The separate reactants are the cluster alone, and the etchant with its waters, each at 1 mol/L but for water, which is pure. Every method's barrier is along the path whose top is the lowest found by ωB97M-V, though it may start from a minimum beside that path, and every method's highest free energy is on that same path, which needn't be the lowest by the other methods. These calculations missed their check against measurements. ωB97M-V's barriers are 13 kJ/mol (17%) off on average for molecules in water, and order 49 of 53 clearly different pairs rightly, but its differences are about as far off as the measured ones are large. Against films' etch rates it's 27 kJ/mol (30%) off for Si, Ge and their compounds, and 44 (54%) too low for metals' oxides. It orders only 24 of 35 clear pairs of films rightly, and wrongly makes nitride faster than silica in dilute HF, and Ge slower than Si in H₂O₂.", "Water's own path also runs in such a bath, so a barrier above water's doesn't mean that this etchant slows the step."], "members": [{"member": "Si(OH)₃–NH₂", "ωB97M-V": 42.0, "PBE0-D3(BJ)": 39.3, "r²SCAN-D4": 29.6, "LC-ωPBE-D3(BJ)": 41.5, "ωB97M-V in C-PCM": 42.3}, {"member": "Si(OH)₃–NHSiH₃", "ωB97M-V": 68.1, "PBE0-D3(BJ)": 58.9, "r²SCAN-D4": 51.2, "LC-ωPBE-D3(BJ)": 62.8, "ωB97M-V in C-PCM": 67.1}, {"member": "Si(OH)₃–N(SiH₃)₂", "ωB97M-V": 63.5, "PBE0-D3(BJ)": 59.3, "r²SCAN-D4": 51.7, "LC-ωPBE-D3(BJ)": 59.5, "ωB97M-V in C-PCM": 60.4}], "agreement": {"margin": 4.0, "all methods": {"on_each_member's_sign": {"agree": 3, "disagree": 0}, "on_each_pair's_order": {"agree": 2, "disagree": 0, "too_close_to_tell": 1}}, "PBE0-D3(BJ) against ωB97M-V": {"on_each_member's_sign": {"agree": 3, "disagree": 0}, "on_each_pair's_order": {"agree": 2, "disagree": 0, "too_close_to_tell": 1}, "mean_difference": -5.37, "mean_absolute_difference_as_percent_of_the_mean_size": 9.3, "mean_absolute_difference_in_changes_between_members_as_percent_of_their_mean_size": 24.9}, "r²SCAN-D4 against ωB97M-V": {"on_each_member's_sign": {"agree": 3, "disagree": 0}, "on_each_pair's_order": {"agree": 2, "disagree": 0, "too_close_to_tell": 1}, "mean_difference": -13.7, "mean_absolute_difference_as_percent_of_the_mean_size": 23.7, "mean_absolute_difference_in_changes_between_members_as_percent_of_their_mean_size": 19.5}, "LC-ωPBE-D3(BJ) against ωB97M-V": {"on_each_member's_sign": {"agree": 3, "disagree": 0}, "on_each_pair's_order": {"agree": 2, "disagree": 0, "too_close_to_tell": 1}, "mean_difference": -3.27, "mean_absolute_difference_as_percent_of_the_mean_size": 5.6, "mean_absolute_difference_in_changes_between_members_as_percent_of_their_mean_size": 18.4}, "ωB97M-V in C-PCM against ωB97M-V": {"on_each_member's_sign": {"agree": 3, "disagree": 0}, "on_each_pair's_order": {"agree": 3, "disagree": 0}, "mean_difference": -1.27, "mean_absolute_difference_as_percent_of_the_mean_size": 2.5, "mean_absolute_difference_in_changes_between_members_as_percent_of_their_mean_size": 13.0}}}]}